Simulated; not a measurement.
{"formula": "La3Fe2O10", "space_group": "C2/m", "property": "magnetic ground state among collinear orders", "method": {"name": "r²SCAN", "program": "dft", "known_error": "On oxides and halides that come out as metals without a U in our tests, it told rightly whether a magnet has a net moment or is an antiferromagnet in 25 of 44, and gave moments to 32 of 38 that have no magnetic order. Its competing phases and elements may have used any of our builds. Put on one zero, their energies agreed within 0.13 meV per atom in nine of ten, but about one magnetic run in fifty ended in another state."}, "notes": ["The moments are spins alone, and a site's is that within a sphere whose radius is about 0.4 of its atom's shortest bond.", "A label such as O1 counts that element's sites, in the structure's order.", "Without a U, r²SCAN can turn an insulating oxide or halide with moments into a metal.", "r²SCAN can give a metal moments that are too large, or that the real one lacks, and can choose the wrong order."], "caution": "Some of these results are doubtful; see the notes after them.", "values": {"magnetic_order": "ferromagnetic", "kind_of_order_is_decided_in_this_method": true, "net_moment_μB_per_formula_unit": 7.0, "magnetisation_T": 0.43, "site_moments_μB": {"Fe": 2.24, "O1": 0.06, "O2": 0.15, "O3": 0.25, "O4": 0.22}, "spin_polarisation_at_fermi_level_percent": -100, "whole_band_gap_of_the_insulating_spin_eV": 2.0, "list_of_orders": [{"order": "parallel spins", "energy_meV_per_magnetic_atom": 0}, {"order": "spins opposed in none of the Fe–Fe pairs at 2.78 Å, none at 5.30 Å and 1/4 at 5.39 Å", "energy_meV_per_magnetic_atom": 9.4}, {"order": "spins opposed in none of the Fe–Fe pairs at 2.78 Å, all at 5.30 Å and half at 5.39 Å", "energy_meV_per_magnetic_atom": 12.0}, {"order": "spins opposed in none of the Fe–Fe pairs at 2.78 Å, all at 5.30 Å and none at 5.39 Å", "energy_meV_per_magnetic_atom": 12.1}, {"order": "spins opposed in all of the Fe–Fe pairs at 2.78 Å, none at 5.30 Å and all at 5.39 Å", "energy_meV_per_magnetic_atom": 36}]}, "structure": {"cell": {"a": 7.692, "b": 7.735, "c": 7.1, "beta": 114.95}, "sites": [["La", "2a", 0, 0, 0], ["La", "4h", 0, 0.2506, 0.5], ["Fe", "4i", 0.3521, 0, 0.8017], ["O", "4i", 0.0953, 0, 0.721], ["O", "4i", 0.3217, 0, 0.5332], ["O", "4i", 0.3799, 0, 0.0765], ["O", "8j", 0.1492, 0.2639, 0.2216]], "relaxed_in": "r²SCAN", "starting_structure": "a guess, made by putting other elements into another crystal's structure, and relaxing or resizing it with learned potentials"}, "ground_state": {"method": "r²SCAN", "program": "dft", "energy_above_hull_meV_per_atom": 41}, "notes_on_the_results": {"notes": ["By their coarse meshes of k-points, the list's energies can be several meV off.", "The polarisation is averaged over about 0.1 eV, and is negative since it favours the minority spin.", "This is the lowest state found from 19 collinear starts. The list's distances and energies, per Fe, are from rougher runs with fewer k-points, on the structure relaxed from parallel spins. With the two compared states relaxed and with the full k-points, the best other state of short period (spins opposed in none of the pairs at 2.78 Å, all at 5.30 Å and half at 5.39 Å) lies 8.9 meV per Fe higher. An order that turns over less often, as with two layers up and two down, or unevenly, as with one spin in four, lies closer to parallel spins, at +7.0 meV per Fe with the full k-points, but isn't counted as the best other state. The list leaves out further states, from +12.8 up.", "It is a half-metal, with its gap in the majority spin."]}}